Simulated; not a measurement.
{"property": "nucleation of a metal on a surface: a small cluster, flat against heaped", "metal": "Nb", "atoms": 3, "substrate": "monolayer 1T-PtSe₂", "series": ["Nb clusters on monolayer 1T-PtSe₂, by the number of atoms", "Clusters of 3 atoms on monolayer 1T-PtSe₂, by the metal", "Clusters of 3 Nb atoms, by the substrate"], "slab": "It's one free-standing layer. Its cell has 48 atoms.", "method": "Plane-wave PAW DFT, with a dipole correction, a 2×2 k-mesh and 0.03 eV of Gaussian smearing, from which the energies are extrapolated to none. r²SCAN+rVV10 (cutoff 570 eV) chose the structures. PBEsol (420 eV) and rev-vdW-DF2 (420 eV) relaxed those again wherever they give a value, with no wider search. Each of these has its own lattice constant. In the DFT code each final energy had a search for lower electronic states with collinear spins, which doesn't try every magnetic order. There is no spin–orbit, zero-point or thermal term, and no vibrations were calculated. The free atom is in each method's lowest state, which needn't be the real atom's.", "search": "The learned potentials PET-MAD-S v1.6.0 and PET-OMat-S v1.0.0 (with D3) and a third one relaxed 370 random, grown and altered starts, and any that split or came within 4.3 Å of its periodic image was dropped. r²SCAN+rVV10 at 450 eV on a 1×1 k-mesh shifted off Γ began to relax 14 of their low structures, and went on with 4, of which 2 had the full settings. A potential also chose some of the relaxations' steps, but every structure here ends on DFT's own forces (at most 0.06 eV/Å, or 0.08 in the other relaxed methods).", "definitions": "A cluster is heaped if an atom sits on top of others, or stands over 1.2 Å above one and clearly further from the slab, so an upright one counts. Any other is called flat, and can be tilted, puckered or even three-dimensional. Either may be a saddle. One under which a bond of the slab has parted counts apart, as reacted. Reactions, alloying and defects weren't searched for. But for their difference, the energies are of the lower of flat and heaped, and a positive binding is a gain.", "known_errors": "This method missed our own marks against measurements. In r²SCAN+rVV10, dimers' binding on metals had a median error of 47% (0.09 eV; always guessing the measured median gives 34%), too strong in 6 of 14, with the right sign in 10 of 11 changes over 0.1 eV. Lone atoms' binding, nearly all on metals, had a median error of 26% (0.53 eV; always guessing the measured median gives 15%), too strong in 21 of 26, with the right sign in 48 of 62 changes over 0.1 eV. Whether the flat cluster of six is the lower gave the observed wetting in 50 of 59 pairs, and wrongly said 'wets' in 9 and 'does not wet' in 0, while guessing that metals alone are wetted gets 50. No nitride, silica or passivated face was among these. A search of twice the effort from another seed, on 25 random pairs of this sort, ended over 0.1 eV lower for 8 of 129 structures and as much higher for 1 (by at most 1.2 eV, or 11% of that one's binding against free atoms). It found 6 forms that the first hadn't, and missed 3. With a denser mesh (and a metal one layer thicker) or a wider sheet, the binding per atom of 12 clusters of four against free atoms moved by at most 0.09 eV (2%). Heaped less flat moved by at most 0.11 eV (10% of its mean size), but for one case whose new search missed the lowest heap, by 2.0 eV.", "doubts": ["Some of these results are doubtful; see the notes after them."], "energies_eV": {"binding per atom, against lone adatoms": {"r²SCAN+rVV10": -1.63, "PBEsol": -1.37, "rev-vdW-DF2": -1.57}, "energy per atom over the bulk metal": {"r²SCAN+rVV10": 2.43, "PBEsol": 2.41, "rev-vdW-DF2": 2.37}, "binding per atom, against free atoms": {"r²SCAN+rVV10": 4.33, "PBEsol": 5.3, "rev-vdW-DF2": 4.97}}, "agreement_on_the_sign": {"binding per atom, against lone adatoms": "all 3 methods agree"}, "forms_not_found": {"heaped": "Of the heaped structures that r²SCAN+rVV10 followed, 1 reacted with the surface."}, "reacted_over_the_lowest_intact_in_r²SCAN+rVV10_eV": -7.36, "structures_in_r²SCAN+rVV10": {"surface_cell_ang": [[14.74, 0.0], [7.37, 12.76]], "flat": {"shape": "planar", "raised_atoms": 0, "distances_between_neighbours_ang": [2.59, 2.59, 2.6], "each_atom's_nearest_in_the_slab_ang": ["Se 2.48, Se 2.50", "Se 2.49, Se 2.49", "Se 2.48, Se 2.49"], "heights_over_the_clean_slab's_highest_atom_but_H_ang": [1.48, 1.47, 1.48], "largest_move_of_a_slab_atom_but_H_ang": 0.15, "bader_charge_e": 2.25, "atoms'_Hirshfeld_moments_muB": [0.3, 0.4, 0.3], "moment_of_the_cell_muB": 1.0, "highest_filled_and_lowest_empty_level_on_the_mesh_from_the_vacuum_eV": [-4.19, -4.07], "binding_within_the_cluster_lifted_off_and_frozen_eV": 6.25, "binding_of_that_frozen_cluster_to_the_slab_eV": 6.74, "distance_to_its_periodic_image_ang": 12.1, "atoms_from_its_middle_ang": ["Nb -1.30 0.75 0.00", "Nb 1.29 0.75 -0.01", "Nb 0.00 -1.50 0.01"], "nearest_slab_atoms_ang": ["Se -1.96 -1.13 -1.46", "Se 1.95 -1.13 -1.51", "Se 0.00 2.25 -1.52", "Pt -1.82 1.07 -2.93", "Pt 0.01 -2.11 -2.92", "Pt 1.84 1.06 -2.94", "Se -3.59 2.09 -1.45", "Se 0.01 -4.15 -1.45", "Se 3.60 2.08 -1.46"]}, "reacted": {"shape": "planar", "distances_between_neighbours_ang": [2.8, 2.93], "each_atom's_nearest_in_the_slab_ang": ["Se 2.49, Se 2.54, Se 2.65, Se 2.68, Se 2.69, Pt 2.85", "Se 2.60, Pt 2.64, Se 2.64, Pt 2.65, Pt 2.65, Se 2.73", "Se 2.50, Se 2.52, Se 2.54, Pt 2.67, Se 2.74, Se 2.84"], "heights_over_the_clean_slab's_highest_atom_but_H_ang": [-0.96, -1.36, -1.12], "slab_bonds_parted": {"Pt–Se": 8}, "largest_move_of_a_slab_atom_but_H_ang": 2.28, "bader_charge_e": 4.47, "atoms'_Hirshfeld_moments_muB": [0.6, -0.1, 0.1], "moment_of_the_cell_muB": 1.0, "highest_filled_and_lowest_empty_level_on_the_mesh_from_the_vacuum_eV": [-4.84, -4.66], "distance_to_its_periodic_image_ang": 10.0, "atoms_from_its_middle_ang": ["Nb -1.78 1.72 0.19", "Nb 0.87 0.54 -0.21", "Nb 0.90 -2.25 0.03"], "nearest_slab_atoms_ang": ["Se -3.44 2.61 1.81", "Se 2.64 -3.13 -1.55", "Se 0.60 -4.16 1.65", "Se -3.19 0.38 -1.44", "Se 2.42 -0.80 1.46", "Se 0.44 2.55 1.38", "Pt -0.31 1.72 -2.26", "Pt 2.95 1.67 -1.41", "Pt 0.32 -1.03 -2.28", "Se -1.27 3.76 -1.48", "Se -1.11 -0.66 1.25", "Se -1.27 -2.75 -1.57", "Pt -3.13 4.53 0.22", "Pt -4.92 1.41 0.11", "Pt 2.45 -5.02 0.12", "Se 1.60 0.76 -3.37", "Pt -1.16 -4.92 0.01", "Pt 4.26 -1.89 -0.02"]}}, "lone_adatom": {"binding_against_the_free_atom_eV": {"r²SCAN+rVV10": 5.96, "PBEsol": 6.67, "rev-vdW-DF2": 6.54}, "in_r²SCAN+rVV10": {"each_atom's_nearest_in_the_slab_ang": ["Pt 2.45, Se 2.48, Se 2.52, Se 2.60, Se 2.62"], "heights_over_the_clean_slab's_highest_atom_but_H_ang": [-0.94], "slab_bonds_parted": {"Pt–Se": 3}, "largest_move_of_a_slab_atom_but_H_ang": 1.97, "bader_charge_e": 1.67, "atoms'_Hirshfeld_moments_muB": [0.7], "moment_of_the_cell_muB": 1.0, "highest_filled_and_lowest_empty_level_on_the_mesh_from_the_vacuum_eV": [-5.0, -4.76]}}, "free_atom's_unpaired_electrons": {"r²SCAN+rVV10": 5.0, "PBEsol": 5.0, "rev-vdW-DF2": 5.0, "HSE06+D3(BJ)": 5.0}, "bulk_metal_cohesive_energy_eV": {"r²SCAN+rVV10": 6.76, "PBEsol": 7.7, "rev-vdW-DF2": 7.34}, "clean_slab_in_r²SCAN+rVV10": {"band_edges_from_the_vacuum_on_a_3x3_mesh_through_Gamma_eV": [-5.95, -4.36]}, "other_runs": "Those of the lone adatom, the clean slab and the other references are in this pair's record of two atoms, and each smaller cluster's in its own.", "notes_on_the_results": {"doubts": ["The lone adatom lies 0.9 Å below the slab's highest atom but H, and so in the surface or a hollow of it.", "The lone adatom has reacted with the surface and this cluster hasn't, so its bindings against lone adatoms include the cost of undoing that, and don't say how atoms bind when they meet on the intact surface.", "With 2 Nb, a flat structure that was about 0.6 eV lower on the rough settings didn't keep that form as it was relaxed further. So the flat one that is left lies high, and the energies that would rest on it are left out.", "No structure on an intact surface was found with 1 Nb, so the energies use the reacted one, and include its reaction.", "With 2 and 3 Nb a reacted structure lies lower in r²SCAN+rVV10, so the intact ones that the energies use are only metastable.", "The program questioned the state or energy of the flat cluster of 2 in r²SCAN+rVV10 (reoriented_spins), the free atom in PBEsol (fractionally_occupied_shell) and the free atom in rev-vdW-DF2 (fractionally_occupied_shell)."]}, "run_times": ["relaxations with a learned potential, and not DFT, 3 runs (51 atoms): 1 to 13 s each on one shared H100.", "search for a cluster's structures on the learned potential PET-MAD-S v1.6.0 (51 atoms): 198 s on 8 vCPUs (Intel Xeon).", "search for a cluster's structures on the learned potential PET-OMat-S v1.0.0 (51 atoms): 385 s on 8 vCPUs (AMD EPYC).", "r²SCAN+rVV10 points of a first look at a cluster, in the DFT code, 5 runs (51 atoms): 14 to 18 s each on one H100.", "r²SCAN+rVV10 points of a first look at a cluster (first steps chosen on PET-MAD-S v1.6.0, corrected to them), in the DFT code, 5 runs (51 atoms): 22 to 38 s each on one H100.", "r²SCAN+rVV10 points of a first look at a cluster (first steps chosen on PET-OMat-S v1.0.0, corrected to them), in the DFT code, 4 runs (51 atoms): 27 to 36 s each on one H100.", "r²SCAN+rVV10 points that relax a cluster (first steps chosen on PET-OMat-S v1.0.0, corrected to them), in the DFT code, 2 runs (51 atoms): 28 to 62 s each on one H100.", "r²SCAN+rVV10 points that relax a cluster, in the DFT code, 2 runs (51 atoms): 21 to 30 s each on one H100.", "r²SCAN+rVV10 points that relax a cluster, with the search for lower states, in the DFT code, 2 runs (51 atoms): 55 to 71 s each on one H100.", "PBEsol points that relax a cluster, with the search for lower states, in the DFT code (51 atoms): 26 s on one H100.", "rev-vdW-DF2 points that relax a cluster, with the search for lower states, in the DFT code (51 atoms): 46 s on one H100.", "r²SCAN+rVV10 single points of a cluster lifted off its slab, with the search for lower states, in the DFT code (3 atoms): 20 s on one H100."]}